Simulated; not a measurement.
{"reaction": "CuCl + Al(N(CH3)2)3 → Cu(N(CH3)2) + Al(N(CH3)2)2Cl", "what": "Exchange of ligands in the gas: Cl on Cu changes places with N(CH3)2 on the Al of Al(N(CH3)2)3.", "about": "One reaction of two uncharged molecules in the gas. The first is a precursor for atomic layer or chemical vapour deposition, a fragment of one or the product of its earlier exchanges, and the other a co-reactant, etchant, by-product or radical that it may meet. Such reactions run where doses overlap, and are only analogues of those on a surface. The reaction was listed by rule, so the same pair may react faster in another way, and its molecules may never have been made. Each is taken as a monomer, though some, such as BH3 and many of Al's, dimerise. Formulas show which atoms are joined, and no multiple bonds.", "method": {"program": "PySCF 2.15.1, in Gaussian basis sets with density fitting. Elements beyond Kr have scalar-relativistic core potentials, and lighter ones no relativity.", "search": "The learned potential OrbMol-v2 searched each molecule's shapes, conformers and spins. It sought the path from random guesses with the bonds half made, and by drawing the free molecules together, and followed each saddle down on both sides. Isomers of one complex are taken to interconvert freely.", "structures": "The lowest few forms of each molecule and the lowest path's saddles were relaxed in ωB97X-D3(BJ), in def2-TZVP with def2-SVP on C and H. So were that path's intermediates, and the reactants' complex and the deepest one where the potential binds them by over 34 kJ/mol, in one whole spin. That functional also gave the harmonic vibrations (by finite differences), the dipoles, the Mayer bond orders and the Hirshfeld charges, whose free atoms are spherical, spin-restricted Hartree–Fock ones.", "energies": "Single points on those structures in def2-TZVPD, with no counterpoise correction. ωB97M-V is the main method, and each molecule has the spin that is lowest in it. Open shells are unrestricted, and so is a singlet saddle, pair's complex or molecule with a partly filled d shell, where ωB97X-D3(BJ) finds that lower. Those states were tested for stability only in that functional, from which the others start. The d⁰ molecules of Cr, Ru and Os were tested too, unless a doubt says otherwise, but are taken as open shells only where all four functionals prefer that by 8 kJ/mol or more, since exact exchange favours it. Other singlet molecules are restricted and untested. r²SCAN has no exact exchange, and usually puts barriers too low. Spin–orbit coupling is left out, but for the levels of free O, OH and halogen atoms, which are from separate first-order PBE0 runs in our DFT code.", "thermal_terms": "Ideal gases at 1 bar, of rigid rotors with unscaled harmonic vibrations, each in one conformer. The entropy of modes under about 100 cm⁻¹ is damped by Grimme's formula. All the methods share these terms.", "rates": "Transition-state theory from the free reactants over each saddle, with Eckart's tunnelling. That is in series with their meeting, as hard spheres 5 Å across, and with the products' parting, by detailed balance with such a meeting (or for a single product, with its falling apart at kT/h). They're forward rates, in the limit of high pressure, with any complex in a steady state. An error of 10 kJ/mol changes one eightfold at 300 °C. The shared entropies' error can be tenfold too, and isn't in the spread."}, "known_errors": ["Against measurements on small molecules, ωB97M-V missed three of our five marks. Its reaction enthalpies are off by 7 kJ/mol on average (8%) in 27 cases with no transition metal, which passed, and by 20 (24%) in 14 with one, which missed. Its 16 rates of abstraction are off threefold on average, which passed. Its 12 other rates are off twentyfold, and their changes between like cases by 106%, which missed. The worst are its only two of transition metals: Ti(NMe2)4 with NH3 is ten million times too slow, for no known reason, and Fe(CO)4 with H2, which changes spin, 20,000 times too fast. Its 20 activation energies are off by 7 kJ/mol (42%), which missed. In that order CCSD(T), which lacks that Ti case, is off by 6%, 16%, elevenfold, eightfold and 21%. Four more cases have no calculated rate. Nearly all the rates are of silanes and germanes, and none is of Mo, W, Ru, Rh or Ir, nor of an exchange between centres, a silylation, an addition to an oxo or a transfer of O.", "In 47 random cases with a rate, most of them small, a separate search from other random starts gave one over ten times higher in 1 (2%), by 300,000 times, and over ten times lower in 2.", "DFT refines only the potential's lowest saddle for a stage, unless that fails. "], "molecules": {"CuCl": {"spin": "singlet", "reacting_bonds": ["Cu–Cl 2.08 Å, order 0.94"], "charges_e": ["Cu +0.42"], "dipole_D": 5.57, "symmetry_number": 1}, "Al(N(CH3)2)3": {"spin": "singlet", "reacting_bonds": ["Al–N 1.78 Å, order 1.11"], "charges_e": ["Al +0.58"], "dipole_D": 0.0, "symmetry_number": 6}, "Cu(N(CH3)2)": {"spin": "singlet", "reacting_bonds": ["Cu–N 1.83 Å, order 0.94"], "charges_e": ["Cu +0.36"], "dipole_D": 3.36, "symmetry_number": 1}, "Al(N(CH3)2)2Cl": {"spin": "singlet", "reacting_bonds": ["Al–Cl 2.10 Å, order 1.13"], "charges_e": ["Al +0.57"], "dipole_D": 2.26, "symmetry_number": 2}}, "reaction_enthalpy_at_298_K_kJ_mol": {"ωB97M-V": 71.3, "PW6B95-D3(BJ)": 66.2, "PBE0-D3(BJ)": 62.4, "r²SCAN-D4": 46.0, "range": "25.3 kJ/mol, 41% of their mean size", "signs": "agree"}, "of_which_zero_point_kJ_mol": -2.1, "reaction_entropy_at_298_K_J_mol_K": 34.6, "ωB97M-V_reaction_free_energy_at_1_bar_kJ_mol": {"100 °C": 58.1, "200 °C": 54.3, "300 °C": 50.5, "400 °C": 46.7}, "paths": [{"whole_spin": "singlet", "tries": 100, "path": "The lowest found. A lower one may exist.", "stages": [{"no_barrier": "On the potential the free reactants can fall together into the products' complex with no barrier. ωB97X-D3(BJ) single points at 22 places on that approach, from +3 to -226 kJ/mol over those molecules in their lowest spins, show none over 4 kJ/mol, though one between two of them wouldn't show, and that functional and basis tend to bind more than ωB97M-V does."}], "lowest_complexes_found": [{"what": "the products' complex", "enthalpy_over_the_free_reactants_at_298_K_kJ_mol": {"ωB97M-V": -183.4, "PW6B95-D3(BJ)": -183.4, "PBE0-D3(BJ)": -187.1, "r²SCAN-D4": -196.3, "range": "12.9 kJ/mol, 7% of their mean size", "signs": "agree"}, "entropy_at_298_K_J_mol_K": -169.7, "parting": ["Cu–Cl 3.45 Å, order 0.00", "Al–N 1.93 Å, order 0.64"], "forming": ["Cu–N 2.02 Å, order 0.53", "Al–Cl 2.16 Å, order 1.09"], "other_bonds_between_the_two": ["Cu–N 2.02 Å, order 0.53"], "charge_on_the_first_reactants_atoms_e": 0.14}, {"what": "the reactants' complex", "enthalpy_over_the_free_reactants_at_298_K_kJ_mol": {"ωB97M-V": -161.3, "PW6B95-D3(BJ)": -163.9, "PBE0-D3(BJ)": -170.5, "r²SCAN-D4": -198.8, "range": "37.5 kJ/mol, 22% of their mean size", "signs": "agree"}, "entropy_at_298_K_J_mol_K": -148.0, "parting": ["Cu–Cl 2.09 Å, order 0.99", "Al–N 1.86 Å, order 0.76"], "forming": ["Cu–N 1.95 Å, order 0.55", "Al–Cl 4.21 Å, order 0.02"], "other_bonds_between_the_two": ["Cu–Al 2.58 Å, order 0.13"], "charge_on_the_first_reactants_atoms_e": -0.14}]}], "rates": {"no_saddle": "The methods enter only by the reaction's free energy, so their agreement says nothing of the rate's error.", "°C": [100, 200, 300, 400], "log10_rate_constant_cm3_per_molecule_and_s": {"ωB97M-V": [-17.7, -15.5, -14.1, -13.0], "PW6B95-D3(BJ)": [-17.0, -14.9, -13.6, -12.6], "PBE0-D3(BJ)": [-16.4, -14.5, -13.3, -12.4], "r²SCAN-D4": [-14.1, -12.7, -11.8, -11.1], "range": [3.6, 2.8, 2.3, 1.9]}, "ωB97M-V_log10_chance_per_collision": [-8.1, -6.0, -4.6, -3.6], "ωB97M-V_limited_at_300_°C_by": "the products' parting, so this is only a ceiling, and the need to line up can make the real rate far lower"}, "doubts": ["Some of these results are doubtful; see the notes after them."], "notes_on_the_results": {"doubts": ["At 100 °C and 1 bar a complex's free energy in ωB97M-V is 120 kJ/mol under both the free reactants' and the products'. So once collisions have cooled it the pair can be held there, and the products may come far more slowly than this rate, which counts only free reactants."]}, "run_times": ["search over shapes, conformers and spins, with the learned potential OrbMol-v2, 3 runs (2 to 20 atoms): 8 to 57 s each on 4 vCPUs (AMD EPYC).", "ωB97X-D3(BJ) relaxations and vibrations, and single points in four functionals, in PySCF, 2 runs (2 to 28 atoms): 22 to 1,302 s each on 16 vCPUs (AMD EPYC).", "search over shapes, conformers and spins, with the learned potential OrbMol-v2 (28 atoms): 123 s on 16 vCPUs (AMD EPYC).", "ωB97X-D3(BJ) relaxations and vibrations, and single points in four functionals, in PySCF, 2 runs (10 to 20 atoms): 238 to 1,005 s each on 8 vCPUs (AMD EPYC).", "search for a reaction's path, with the learned potential OrbMol-v2 (30 atoms): 1,255 s on 16 vCPUs (AMD EPYC).", "ωB97X-D3(BJ) single points along a path, in PySCF (30 atoms): 1,497 s on 16 vCPUs (AMD EPYC).", "ωB97X-D3(BJ) relaxation of a complex, its vibrations, and single points in four functionals, in PySCF, 2 runs (30 atoms): 3,538 to 4,841 s each on 16 vCPUs (AMD EPYC, Intel Xeon)."]}